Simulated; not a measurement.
{"formula": "CuCoHfS4", "space_group": "Imma", "property": "effective masses", "method": {"name": "r²SCAN without spin–orbit coupling or phonons, as the bare bands' conductivity masses, averaged over each edge's carriers at 300 K", "program": "The DFT code and BoltzTraP2 26.3.1", "known_error": "We have no test on the edges of a gap that may lie between d levels, whose masses depend strongly on the functional."}, "notes": ["A carrier's mass is the harmonic mean over directions.", "The distance to the next band is the least at one k-point, among the states within 0.1 eV of the edge.", "Coordinates of k are in the reciprocal axes of the conventional cell.", "The remaining notes are on the crystal's structure and ground state.", "r²SCAN puts Cu's and Ag's filled d levels too high, so such a compound's gap is typically 0.6 to 1.1 eV too narrow, and can close."], "caution": "Some of these results are doubtful; see the notes after them.", "structure": {"cell": {"a": 7.086, "b": 7.061, "c": 9.896}, "sites": [["Cu", "4e", 0, 0.25, 0.619], ["Co", "4a", 0, 0, 0], ["Hf", "4c", 0.25, 0.25, 0.25], ["S", "8h", 0, -0.0011, 0.2362], ["S", "8i", 0.2192, 0.25, 0.9957]], "relaxed_in": "r²SCAN", "starting_structure": "a guess, made by putting other elements into a known structure and scaling its cell"}, "values": {"electron_mass_mₑ": 0.79, "electron_masses_by_direction_mₑ": {"along a": 0.77, "along b": 0.79, "along c": 0.8}, "electron_density_of_states_mass_mₑ": 1.9, "effective_density_of_conduction_states_at_300_K_per_cm3": 6.5e+19, "conduction_bottom_at": "near k = (0.54, 0.45, 0)", "distance_to_the_next_conduction_band_eV": 0.0, "hole_mass_mₑ": 0.95, "hole_masses_by_direction_mₑ": {"along a": 0.61, "along c": 1.3, "along b": 1.4}, "hole_density_of_states_mass_mₑ": 2.0, "effective_density_of_valence_states_at_300_K_per_cm3": 7e+19, "valence_top_at": "Γ", "distance_to_the_next_valence_band_eV": 0.0}, "ground_state": {"method": "r²SCAN", "program": "dft", "energy_above_hull_meV_per_atom": 54, "magnetic_order": "none"}, "notes_on_the_results": {"notes": ["Two bands meet at the valence top.", "The gap of these bands, 0.33 eV, is well under HSE06's with spin–orbit coupling, 1.10, but HSE06 can overstate the gaps of such compounds, so either may be the nearer."]}, "run_times": {"this_property": ["r²SCAN single point with band energies, 2 runs (14 atoms, 108 k-points): 14 s (bands at 1 k-point) and 21 s (bands at 38 k-points) on 4 vCPUs (AMD EPYC).", "r²SCAN single point with band energies, 5 runs (14 atoms, 108 k-points): from 19 s (bands at 320 k-points) to 29 s (bands at 244 k-points) on 16 vCPUs (AMD EPYC), summing to 1.9 min.", "BoltzTraP2, band interpolation and Boltzmann transport (14 atoms, 6 bands, 741 irreducible k-points): 16 s on 4 vCPUs (Intel Xeon).", "Together these used 34 vCPU-minutes."]}}